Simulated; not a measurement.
{"formula": "Nb2Ni2Sn", "space_group": "P4_2/mnm", "property": "Bader charges", "method": {"name": "r²SCAN, with Bader's analysis of the density", "program": "our DFT code", "known_error": "In our tests on over 100 crystals, our DFT code's and VASP's mean charges of an element differed by 0.01 e in the median, and by about 0.3 e at most, in perchlorates, where our DFT code's match a calculation with all the electrons."}, "notes": ["Sites are numbered by element in the order of the structure's list, and are given only where an element's atoms differ by 0.05 e or more.", "A Bader charge is not an oxidation state: in a salt it's usually smaller, and in an alloy it also counts how the atoms share the space.", "Our own script averages the atoms' charges, and gives any maximum of the density on a bond between two like atoms of a non-metal or metalloid to those atoms.", "Electrons between the atoms, as in an electride, count as an atom's unless the density has a maximum there.", "The values leave out spin–orbit coupling."], "caution": "The crystal's structure or ground state is in some doubt; see the notes after the results.", "values": {"mean_charges_e": {"Nb": 0.98, "Ni": -0.85, "Sn": -0.26}, "charges_of_unlike_sites_e": {"Nb1": 0.94, "Nb2": 1.03}, "mean_basin_volumes_Å3": {"Nb": 14.6, "Ni": 13.7, "Sn": 20.0}}, "structure": {"cell": {"a": 6.842, "c": 6.54}, "sites": [["Nb", "4f", 0.1413, 0.1413, 0], ["Nb", "4g", 0.3032, 0.6968, 0], ["Ni", "8j", 0.3739, 0.3739, 0.1937], ["Sn", "4d", 0, 0.5, 0.25]], "relaxed_in": "r²SCAN", "starting_structure": "a guess, made by putting other elements into another crystal's structure, and relaxing or resizing it with learned potentials"}, "ground_state": {"method": "r²SCAN", "program": "our DFT code", "energy_above_hull_meV_per_atom": 17, "magnetic_order": "ferromagnetic", "kind_of_order_is_decided_in_this_method": false}, "notes_on_the_results": {"notes": ["The remaining notes are on the crystal's structure and ground state.", "The magnetic order is undecided, since the lowest states are too close to rank with confidence. DFT often gives a metal weak moments that the real one lacks, so this one's may not be real."]}, "run_times": {"this_property": ["Our DFT code, r²SCAN single point with Bader charges (20 atoms, 288 k-points, spin-polarised): 66 s on 16 vCPUs (AMD EPYC)."]}}